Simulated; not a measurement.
{"formula": "Rb2Au2SnS4", "space_group": "P-1", "property": "orbital make-up of the electronic states", "method": {"name": "r²SCAN+rVV10, with Löwdin's projections of the states", "program": "our DFT code", "known_error": "In our tests on 61 crystals, our DFT code and VASP agreed within 0.05 eV on a centre and 1 point on a share nine times in ten, but another choice of orbitals often changes a share by 10 to 60% of itself, and typically moves a centre by 0.1 eV, or by 0.3 for an early metal's d and 0.7 for a metal's p."}, "notes": ["Our DFT code projects the states on free atoms' orbitals, made orthogonal by Löwdin's method, and our own script averages over energy, so counts and shares are approximate.", "A shell's centre is the mean energy of the middle 80% of its filled states, over all its element's atoms, and its marks are the means around their 10% and 90% points. Its count includes its share of the bonds, so a formally empty shell has one too.", "Energies are from the valence-band top, and states are counted down to −12 eV, or −17 for Rb 4p, Sn 5s, Sn 5p and S 3p. A shell may have gaps between its marks, so its centre is a mean and needn't be a level. Weight in a distant band can pull a mark far out, and the centre too.", "The shares of the highest filled and the lowest empty state are means over any states that are degenerate with them. Those within 0.3 eV can differ, since a flatter band nearby can outweigh that state.", "The rest of the states lies in shells that aren't named, such as most elements' outer s, or in no orbital, as between the atoms. At the lowest empty state it is so large that the named shells are a poor description. Most metals' empty p shells aren't projected on, so their neighbours' counts and shares take in part of that weight.", "These states are calculated without spin–orbit coupling, which would split Au 5d, Rb 4p and Sn 5p.", "The remaining notes are on the crystal's structure and ground state.", "The gap in r²SCAN+rVV10 is typically 20 to 30% too narrow, by our tests."], "structure": {"cell": {"a": 7.383, "b": 8.446, "c": 9.24, "alpha": 71.98, "beta": 81.65, "gamma": 68.07}, "sites": [["Rb", "2i", 0.0363, 0.2526, 0.0811], ["Rb", "2i", 0.216, 0.1821, 0.5792], ["Au", "2i", 0.2731, 0.6661, 0.5782], ["Au", "2i", 0.4659, 0.2942, 0.1697], ["Sn", "2i", 0.3752, 0.7229, 0.194], ["S", "2i", 0.2118, 0.5084, 0.2554], ["S", "2i", 0.2453, 0.9072, 0.3682], ["S", "2i", 0.2789, 0.4215, 0.7785], ["S", "2i", 0.303, 0.9143, 0.937]], "relaxed_in": "r²SCAN+rVV10", "starting_structure": "a guess, made by putting other elements into another crystal's structure, and relaxing or resizing it with learned potentials"}, "values": {"filled_shells": {"Rb 4p": {"electrons_per_atom": 6.0, "centre_eV": -10.33, "lower_mark_eV": -10.5, "upper_mark_eV": -10.2}, "Au 5d": {"electrons_per_atom": 9.6, "centre_eV": -2.84, "lower_mark_eV": -4.5, "upper_mark_eV": -1.2}, "Sn 5s": {"electrons_per_atom": 1.2, "centre_eV": -8.26, "lower_mark_eV": -13.4, "upper_mark_eV": -4.6}, "Sn 5p": {"electrons_per_atom": 2.0, "centre_eV": null, "lower_mark_eV": null, "upper_mark_eV": -1.8}, "S 3p": {"electrons_per_atom": 4.8, "centre_eV": -2.31, "lower_mark_eV": -5.2, "upper_mark_eV": -0.5}}, "shares_within_0.3_eV_of_the_valence_band_top_percent": {"S 3p": 72, "Au 5d": 21, "Sn 5p": 1, "the rest": 6}, "shares_within_0.3_eV_of_the_conduction_band_bottom_percent": {"S 3p": 33, "Sn 5s": 23, "Au 5d": 4, "Sn 5p": 4, "the rest": 37}, "shares_of_the_highest_filled_state_percent": {"S 3p": 75, "Au 5d": 20, "the rest": 5}, "shares_of_the_lowest_empty_state_percent": {"S 3p": 27, "Sn 5s": 20, "Au 5d": 6, "Sn 5p": 4, "the rest": 43}}, "ground_state": {"method": "r²SCAN+rVV10", "program": "our DFT code", "energy_above_hull_meV_per_atom": 0, "magnetic_order": "none"}, "notes_on_the_results": {"notes": ["Part of Sn 5p lies far down, among the s bands, which pull its lower mark down to −12.6 eV, and can pull its centre too, which comes out at −5.66 eV, so neither is given as a value.", "The highest energy at which Rb 4p holds most of the states is −10.10 eV, and the next band begins 3.00 eV above that."]}, "run_times": {"this_property": ["Our DFT code, r²SCAN+rVV10 single point with density of states (18 atoms, 48 k-points, 448-point k-mesh for the density of states): 50 s on 16 vCPUs (AMD EPYC)."]}}